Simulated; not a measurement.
{"series": "Defects on a site of La in hexagonal La2O3, at the charge -3", "what_changes": "the guest", "about": "These values are gathered from the members' own records, and the series may have further members that aren't given here. A pair of members is compared in the methods that have both. The methods disagree on it if two put it in opposite orders, each by more than any stated margin, and it's otherwise too close to tell if one is within that margin. Signs are counted likewise. A percentage is null where the mean size is within the margin. Agreement between methods doesn't show that they're right.", "quantities": [{"quantity": "the relaxation volume with the Fermi level tied to the valence band's edge, in Å³", "methods_and_checks": ["Plane-wave PAW DFT, from supercells' stresses, with each method on its own lattice. Against measurements, and as a share of their mean size, HSE06 missed the volumes of 12 dopants in Si, Ge, GaAs and diamond by 20% on average, the pressure shifts of 16 levels in Si, Ge, GaAs and InP by 19%, and the traceless dipoles of 6 defects in Si and diamond by 26%, with every clear sign right. Most of those levels' shifts are largely the band's own. No other host was checked, and so no oxide or nitride."], "members": [{"member": "C on a site of La", "note": "The search met a lower arrangement of the same atoms, as another defect or with the host rebuilt, so this one is only metastable.", "HSE06": 24.2, "DD-r²SCAN": 22.5, "r²SCAN": 21.3}, {"member": "Ge on a site of La", "HSE06": 16.9, "DD-r²SCAN": 14.5, "r²SCAN": 13.8}, {"member": "a vacancy of La", "note": "This volume probably depends on the supercell.", "HSE06": 11.6, "DD-r²SCAN": 9.6, "r²SCAN": 8.8}], "agreement": {"margin": 0.7, "all methods": {"on_each_member's_sign": {"agree": 3, "disagree": 0}, "on_each_pair's_order": {"agree": 3, "disagree": 0}}, "DD-r²SCAN against HSE06": {"on_each_member's_sign": {"agree": 3, "disagree": 0}, "on_each_pair's_order": {"agree": 3, "disagree": 0}, "mean_difference": -2.03, "mean_absolute_difference_as_percent_of_the_mean_size": 11.6, "mean_absolute_difference_in_changes_between_members_as_percent_of_their_mean_size": 5.6}, "r²SCAN against HSE06": {"on_each_member's_sign": {"agree": 3, "disagree": 0}, "on_each_pair's_order": {"agree": 3, "disagree": 0}, "mean_difference": -2.93, "mean_absolute_difference_as_percent_of_the_mean_size": 16.7, "mean_absolute_difference_in_changes_between_members_as_percent_of_their_mean_size": 2.4}}}]}